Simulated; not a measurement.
{"formula": "AgAsP2Se6", "space_group": "R-3", "property": "effective masses", "method": {"name": "r²SCAN+rVV10 without spin–orbit coupling or phonons, as the bare bands' conductivity masses, averaged over each edge's carriers at 300 K", "program": "The DFT code and BoltzTraP2 26.3.1", "known_error": "In our tests against HSE06 with spin–orbit coupling, r²SCAN's mean masses were 8% off for the electrons of 12 semiconductors and 13% off for the holes of nine, which were mostly too light."}, "notes": ["A carrier's mass is the harmonic mean over directions.", "The distance to the next band is the least at one k-point, among the states within 0.1 eV of the edge.", "Coordinates of k are in the reciprocal axes of the conventional cell.", "The remaining notes are on the crystal's structure and ground state.", "r²SCAN+rVV10 puts Cu's and Ag's filled d levels too high, so such a compound's gap is typically 0.6 to 1.1 eV too narrow, and can close."], "values": {"electron_mass_mₑ": 1.1, "electron_masses_by_direction_mₑ": {"in the ab plane": 0.78, "along c": 4.7}, "electron_density_of_states_mass_mₑ": 4.0, "effective_density_of_conduction_states_at_300_K_per_cm3": 2e+20, "conduction_bottom_at": "near k = (0.3, 0.3, 0)", "distance_to_the_next_conduction_band_eV": 0.0, "hole_mass_mₑ": 1.5, "hole_masses_by_direction_mₑ": {"in the ab plane": 1.7, "along c": 1.2}, "hole_density_of_states_mass_mₑ": 3.9, "effective_density_of_valence_states_at_300_K_per_cm3": 1.9e+20, "valence_top_at": "Γ", "distance_to_the_next_valence_band_eV": 0.04}, "structure": {"cell": {"a": 6.45, "c": 40.553}, "sites": [["Ag", "6c", 0, 0, 0.0857], ["As", "6c", 0, 0, 0.4168], ["P", "6c", 0, 0, 0.2222], ["P", "6c", 0, 0, 0.2773], ["Se", "18f", 0.0029, 0.3559, 0.1271], ["Se", "18f", -0.0009, 0.6547, 0.0409]], "relaxed_in": "r²SCAN+rVV10", "starting_structure": "a guess, made by putting other elements into another crystal's structure, and relaxing or resizing it with learned potentials"}, "ground_state": {"method": "r²SCAN+rVV10", "program": "dft", "energy_above_hull_meV_per_atom": 0, "magnetic_order": "none"}, "run_times": {"this_property": ["r²SCAN+rVV10 single point with band energies, 6 runs (20 atoms, 25 k-points): from 13 s (bands at 21 k-points) to 69 s (bands at 320 k-points) on 16 vCPUs (AMD EPYC), summing to 4.5 min.", "r²SCAN+rVV10 single point with band energies (20 atoms, 25 k-points, bands at 1 k-point): 12 s on 4 vCPUs (AMD EPYC).", "BoltzTraP2, band interpolation and Boltzmann transport (20 atoms, 9 bands, 699 irreducible k-points): 15 s on 4 vCPUs (Intel Xeon).", "Together these used 74 vCPU-minutes."]}}